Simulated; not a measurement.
{"material": "Fd-3m Lu₂Sn₂O₇(110) on P-43m Cu₃VS₄(110)", "family": "junctions of semiconductors and insulators", "design": {"substrate": "Cu3VS4", "film": "Lu2Sn2O7", "fit": 1}, "method": "One abrupt interface between two stoichiometric slabs in vacuum, at 0 K, with the film strained to the substrate. Indices are on the axes of each space group's standard setting. Each crystal was relaxed beforehand in r²SCAN+rVV10 in VASP. The learned potential PET-MAD ranked its faces and endings, and with D3 chose the arrangement, and but for magnetic metals and some other magnets set the film's thinning and inner displacements and each slab's far face, which DFT holds as they are. r²SCAN+rVV10 in our DFT code (PAW, 480 eV, dipole correction) relaxed up to 6 Å on each side of the interface, and the same atoms of each slab alone, for up to three pairs of endings. The values are those of the pair with the highest work of separation less the cost of its two cuts, which is the potential's. That pair's bare substrate is then looked up in a table, made once beforehand, of the slabs that this library's calculations relaxed for the same cut of that face. The lowest in the same cell and on the same k-mesh is taken, unless one on another mesh, or in a smaller cell that tiles this one, is clearly lower. Any with more paired anions is passed over. The table's slab is run as it stands, in this cell and on this k-mesh, and here it's 0.19 J/m² lower than the search's own. So the work of separation, the substrate's bare levels and the dipole are that slab's. The bare film is the search's own, and may not be its lowest. The field that carries the joined cell's band edges to the interface is still fitted with the search's own slab. Band edges are those of the unstrained bulk crystals in HSE06, plus any spin–orbit shift, lined up by the atoms' potentials in each slab's middle, and followed to the interface along any field there. The spin–orbit shifts of Cu₃VS₄ and Lu₂Sn₂O₇ are from r²SCAN in VASP.", "check_against_measurements": {"summary": "The valence offsets were compared with published measurements on 103 pairs, whatever face was measured, and the conduction offsets on 40, many of them derived from measured gaps. They were 0.91 and 0.93 eV off (root mean square). Half of the valence offsets were within 0.38 eV, but 19 missed by over 1 eV, and the worst by 3.9 eV. Sorted afterwards, those with a face that is said to be made neutral by a partly filled plane, or with a warning of a field, did no better than predicting no change, and those with a gap of over 6 eV were about 1.2 eV off. The work and the dipole are unchecked. About a fifth of the library was added after this comparison: most of its magnets, ordered alloys and semimetals, every crystal of over 24 atoms, and those with Pr, Nd or a noble gas.", "properties": {"valence offset": {"bar": "missed, with a mean error in a change of 0.92 eV, against a bar of 0.35 and 1.76 for predicting no change", "least_change_taken_as_resolved": "0.95 eV"}, "conduction offset": {"bar": "missed, with a mean error in a change of 0.70 eV, against a bar of 0.35 and 1.42 for predicting no change", "least_change_taken_as_resolved": "0.95 eV"}}}, "known_limit": "Where our DFT code holds a lanthanide's 4f shell in the core, it uses pslibrary's PAW files with an added f projector. That projector was set by agreement with VASP, so a repeat in VASP isn't wholly independent. Our DFT code often warns that a k-mesh, which is shifted off Γ, lacks the crystal's symmetry. For 107 bulk crystals with that warning, the HSE06 gaps were within 0.1 eV of VASP's. Its effect on the slabs is untested.", "warnings": ["The 4f electrons of Lu are held in the core, as for a trivalent atom, by pslibrary's PAW files with an added f projector that was set by agreement with VASP.", "Nothing tests how far the two crystals would react in time, or whether this interface could be grown. Other faces, endings or oxygen contents can give very different values."], "caution": "Some of these results are doubtful; see the notes after them.", "substrate": {"formula": "Cu3VS4", "space_group": "P-43m", "lattice_lengths_A": [5.342, 5.342, 5.342], "face": "(110)", "cells_in_the_ending": 1, "outer_planes_before_relaxing": "CuS, CuVS₂ at 1.9 Å (the cut goes through a plane of Cu₂S₂, and leaves it partly filled, with CuS)", "on_the_relaxed_bare_face": "each element's outermost atom lies at a depth of 0.0 Å for S, 1.7 Å for V and 1.7 Å for Cu", "hse06_gap_eV": 2.0, "r2scan_rvv10_gap_without_spin_orbit_coupling_eV": 1.19, "spin_orbit_coupling_included": true, "bare_ionisation_energy_eV": 7.12, "bare_electron_affinity_eV": 5.11}, "film": {"formula": "Lu2Sn2O7", "space_group": "Fd-3m", "lattice_lengths_A": [10.24, 10.24, 10.24], "face": "(110)", "cells_in_the_ending": 1, "outer_planes_before_relaxing": "LuSnO₂, O₂ at 0.5 Å, Lu₂Sn₂O₆ at 2.0 Å (the cut goes through a plane of Lu₂Sn₂O₄, and leaves it partly filled, with LuSnO₂)", "on_the_relaxed_bare_face": "each element's outermost atom lies at a depth of 0.0 Å for O, 0.1 Å for Sn and 0.3 Å for Lu", "note": "The lattice lengths are the unstrained crystal's, and the bare levels the strained film's.", "hse06_gap_eV": 4.45, "r2scan_rvv10_gap_without_spin_orbit_coupling_eV": 3.46, "spin_orbit_coupling_included": true, "bare_ionisation_energy_eV": 7.23, "bare_electron_affinity_eV": 2.78}, "fit": "1 cell of Lu₂Sn₂O₇(110) on 2 of Cu₃VS₄(110), with [1-10] along [1-10], in 80.7 Å² and 206 atoms; the film is strained by +4.3% and +4.3% in the plane and −2.8% along its normal", "values": {"valence_offset_eV": -2.74, "conduction_offset_eV": -0.29, "work_of_separation_J_per_m2": 0.64, "shortest_distance_across_A": 1.87, "interface_dipole_eV": -2.62, "alignment": "staggered (type II), with the lower conduction edge in Lu₂Sn₂O₇ and the higher valence edge in Cu₃VS₄"}, "standard_errors": {}, "definitions": {"valence_offset_eV": "The film's valence edge less the substrate's.", "conduction_offset_eV": "The film's conduction edge less the substrate's.", "work_of_separation_J_per_m2": "The energy to part the interface into two relaxed slabs, with the film still strained.", "shortest_distance_across_A": "The shortest distance between an atom of the substrate and one of the film.", "interface_dipole_eV": "How far joining raises the film's levels against the substrate's, from where a common vacuum level puts them."}, "search": ["the learned potential PET-MAD, with D3's dispersion, relaxed 32 placings, and has a work of separation of 0.84 J/m² for this one, against its own bare slabs", "Cu₃VS₄ ends, before relaxing and in one cell of its face, in CuS, CuVS₂ at 1.9 Å (the cut goes through a plane of Cu₂S₂, and leaves it partly filled, with CuS)", "Lu₂Sn₂O₇ ends, before relaxing and in one cell of its face, in LuSnO₂, O₂ at 0.5 Å, Lu₂Sn₂O₆ at 2.0 Å (the cut goes through a plane of Lu₂Sn₂O₄, and leaves it partly filled, with LuSnO₂)"], "other_endings": [], "bonding": "shortest distance across 1.87 Å (O–Cu, the film's atom first); contacts within 1.17 times their covalent radii and 0.7 Å of both atoms' shortest: O–Cu 2.5 per nm² at 1.87–1.92 Å, Lu–S 1.2 per nm² at 2.72 Å", "structure": {"cell_A": [[0.0, 7.555, 0.0], [-10.684, 0.0, 0.0], [0.0, 0.0, 56.0]], "symbols": "Cu S Cu V S S S Cu Cu S Cu V S S S Cu Cu S Cu V S S S Cu Cu S Cu V S S S Cu Cu S Cu V S S S Cu Cu S Cu V S S S Cu Cu S Cu V S S S Cu Cu S Cu V S S S Cu Cu S Cu V S S S Cu Cu S Cu V S S S Cu Cu S Cu V S S S Cu Cu S Cu V S S S Cu O O Lu Sn O O Lu Lu Sn Sn O O O O O O O O O O Lu Lu Sn Sn O O O O Lu Lu Sn Sn O O O O O O O O O O Lu Lu Sn Sn O O O O Lu Lu Sn Sn O O O O O O O O O O Lu Lu Sn Sn O O O O Lu Lu Sn Sn O O O O O O O O O O Lu Lu Sn Sn O O O O Lu Lu Sn Sn O O O O O O O O Lu Sn O O", "substrate_atoms": 96, "positions_from_the_learned_potential_A": [[-2.44, 1.99, 7.37], [-1.39, 0.12, 7.01], [-5.34, 0.02, 8.82], [-2.67, 7.54, 8.82], [-3.98, 1.86, 8.91], [-3.92, 5.79, 8.78], [-1.4, 7.52, 10.62], [-2.71, 5.66, 10.71], [-2.65, 1.87, 10.75], [-1.4, 3.78, 10.83], [-5.34, 3.78, 12.63], [-2.67, 3.78, 12.63], [-3.95, 5.58, 12.63], [-3.95, 1.98, 12.63], [-1.4, 3.78, 14.43], [-2.67, 1.89, 14.52], [-2.67, 5.67, 14.52], [-1.4, 0.0, 14.6], [-5.34, 0.0, 16.4], [-2.67, 0.0, 16.4], [-3.95, 1.8, 16.4], [-3.95, 5.75, 16.4], [-1.4, 0.0, 18.21], [-2.67, 5.67, 18.29], [-2.67, 1.89, 18.29], [-1.4, 3.78, 18.38], [-5.34, 3.78, 20.18], [-2.67, 3.78, 20.18], [-3.95, 5.58, 20.18], [-3.95, 1.98, 20.18], [-1.4, 3.78, 21.98], [-2.67, 1.89, 22.07], [-2.67, 5.67, 22.07], [-1.4, 0.0, 22.16], [-5.34, 7.53, 23.95], [-2.67, 0.0, 23.96], [-3.98, 1.79, 23.92], [-3.93, 5.74, 23.98], [-1.41, 0.04, 25.76], [-2.66, 5.71, 25.89], [-2.75, 1.91, 25.81], [-1.44, 3.78, 25.84], [-5.3, 3.88, 27.84], [-2.64, 3.73, 27.69], [-3.8, 5.64, 27.89], [-3.95, 2.04, 27.72], [-1.31, 3.55, 29.35], [-2.27, 5.6, 29.47], [-7.78, 1.99, 7.37], [-6.73, 0.12, 7.01], [-0.0, 0.02, 8.82], [-8.02, 7.54, 8.82], [-9.32, 1.86, 8.91], [-9.26, 5.79, 8.78], [-6.74, 7.52, 10.62], [-8.06, 5.66, 10.71], [-7.99, 1.87, 10.75], [-6.74, 3.78, 10.83], [0.0, 3.78, 12.63], [-8.01, 3.78, 12.63], [-9.29, 5.58, 12.63], [-9.29, 1.98, 12.63], [-6.74, 3.78, 14.43], [-8.01, 1.89, 14.52], [-8.01, 5.67, 14.52], [-6.74, 0.0, 14.6], [0.0, 0.0, 16.4], [-8.01, 0.0, 16.4], [-9.29, 1.8, 16.4], [-9.29, 5.75, 16.4], [-6.74, 0.0, 18.21], [-8.01, 5.67, 18.29], [-8.01, 1.89, 18.29], [-6.74, 3.78, 18.38], [0.0, 3.78, 20.18], [-8.01, 3.78, 20.18], [-9.29, 5.58, 20.18], [-9.29, 1.98, 20.18], [-6.74, 3.78, 21.98], [-8.01, 1.89, 22.07], [-8.01, 5.67, 22.07], [-6.74, 0.0, 22.16], [-10.68, 0.01, 23.97], [-8.01, 0.0, 23.97], [-9.27, 1.81, 23.97], [-9.28, 5.76, 23.97], [-6.73, 0.0, 25.76], [-7.99, 5.66, 25.85], [-7.98, 1.91, 25.86], [-6.68, 3.8, 26.0], [-10.63, 3.69, 27.55], [-7.97, 3.77, 27.78], [-9.32, 5.56, 27.71], [-9.18, 1.97, 27.79], [-6.77, 3.82, 29.6], [-8.37, 5.39, 29.7], [-0.88, 5.6, 48.99], [-0.88, 1.58, 48.99], [-10.29, 3.6, 48.67], [-10.46, 7.37, 48.81], [-9.0, 1.32, 48.67], [-9.0, 5.85, 48.67], [-2.17, 1.69, 47.05], [-2.16, 5.49, 47.05], [-7.71, 1.63, 47.16], [-7.71, 5.55, 47.16], [-0.72, 3.59, 46.96], [-3.31, 7.37, 46.99], [-6.77, 7.37, 47.12], [-8.27, 3.59, 47.52], [-0.53, 7.37, 46.99], [-3.53, 3.59, 47.23], [-8.93, 1.51, 45.55], [-6.17, 2.02, 45.89], [-6.17, 5.16, 45.89], [-8.93, 5.68, 45.55], [-4.88, 7.36, 45.56], [-10.39, 3.58, 45.11], [-10.23, 7.37, 45.29], [-4.8, 3.59, 45.61], [-0.87, 5.74, 45.02], [-3.61, 5.22, 45.09], [-3.61, 1.97, 45.09], [-0.87, 1.44, 45.01], [-7.53, 5.46, 43.59], [-7.53, 1.72, 43.59], [-2.29, 5.5, 43.57], [-2.29, 1.68, 43.57], [-6.27, 7.37, 43.65], [-8.86, 3.59, 43.52], [-1.31, 3.59, 43.54], [-3.2, 7.37, 43.53], [-5.83, 3.59, 43.7], [-9.24, 7.36, 43.57], [-3.59, 5.19, 42.06], [-0.93, 5.77, 42.06], [-0.9, 1.43, 42.05], [-3.61, 1.98, 42.06], [-10.27, 3.59, 41.82], [-4.93, 7.37, 41.82], [-4.93, 3.59, 41.82], [-10.27, 7.37, 41.82], [-6.27, 1.99, 41.59], [-8.93, 1.41, 41.59], [-8.95, 5.76, 41.59], [-6.25, 5.2, 41.59], [-2.26, 1.7, 40.06], [-2.25, 5.48, 40.06], [-7.6, 1.7, 40.06], [-7.6, 5.48, 40.06], [-0.95, 3.59, 40.06], [-3.56, 7.37, 40.06], [-6.64, 7.37, 40.06], [-8.55, 3.58, 40.07], [-0.55, 7.34, 40.06], [-3.96, 3.61, 40.06], [-8.93, 1.41, 38.54], [-6.27, 1.99, 38.54], [-6.25, 5.2, 38.53], [-8.95, 5.75, 38.54], [-4.93, 7.37, 38.3], [-10.27, 3.59, 38.3], [-10.27, 7.37, 38.3], [-4.93, 3.59, 38.3], [-0.93, 5.77, 38.07], [-3.59, 5.19, 38.07], [-3.61, 1.98, 38.07], [-0.91, 1.43, 38.07], [-7.45, 5.39, 36.51], [-7.63, 1.65, 36.61], [-2.29, 5.51, 36.57], [-2.26, 1.7, 36.56], [-6.27, 7.36, 36.47], [-8.86, 3.57, 36.59], [-1.31, 3.6, 36.56], [-3.2, 7.39, 36.56], [-5.82, 3.61, 36.41], [-9.25, 7.42, 36.56], [-3.61, 5.27, 35.02], [-0.86, 5.78, 35.15], [-0.87, 1.46, 35.03], [-3.6, 2.02, 35.07], [-10.38, 3.72, 34.97], [-4.81, 7.44, 34.62], [-4.79, 3.63, 34.52], [-10.21, 7.4, 34.84], [-6.03, 1.98, 34.1], [-8.86, 1.47, 34.55], [-8.93, 5.66, 34.59], [-6.21, 5.14, 34.27], [-2.21, 1.81, 33.12], [-2.15, 5.58, 33.1], [-7.64, 1.6, 32.96], [-7.73, 5.52, 32.99], [-0.63, 3.73, 33.06], [-3.26, 7.46, 33.19], [-6.81, 7.31, 32.91], [-8.27, 3.57, 32.63], [-0.39, 7.15, 33.12], [-3.48, 3.64, 32.92], [-8.99, 1.31, 31.46], [-9.1, 5.85, 31.41], [-10.16, 3.25, 31.39], [-10.5, 7.44, 31.28], [-1.32, 6.13, 30.96], [-0.9, 1.59, 31.33]], "relaxed_positions_A": [[-2.44, 1.99, 7.37], [-1.39, 0.12, 7.01], [-5.34, 0.02, 8.82], [-2.67, 7.54, 8.82], [-3.98, 1.86, 8.91], [-3.92, 5.79, 8.78], [-1.4, 7.52, 10.62], [-2.71, 5.66, 10.71], [-2.65, 1.87, 10.75], [-1.4, 3.78, 10.83], [-5.34, 3.78, 12.63], [-2.67, 3.78, 12.63], [-3.95, 5.58, 12.63], [-3.95, 1.98, 12.63], [-1.4, 3.78, 14.43], [-2.67, 1.89, 14.52], [-2.67, 5.67, 14.52], [-1.4, 0.0, 14.6], [-5.34, 0.0, 16.4], [-2.67, 0.0, 16.4], [-3.95, 1.8, 16.4], [-3.95, 5.75, 16.4], [-1.4, 0.0, 18.21], [-2.67, 5.67, 18.29], [-2.67, 1.89, 18.29], [-1.4, 3.78, 18.38], [-5.34, 3.78, 20.18], [-2.67, 3.78, 20.18], [-3.95, 5.58, 20.18], [-3.95, 1.98, 20.18], [-1.4, 3.78, 21.98], [-2.67, 1.89, 22.07], [-2.67, 5.67, 22.07], [-1.4, 0.0, 22.16], [-5.34, 7.52, 23.94], [-2.67, -0.01, 23.96], [-3.97, 1.78, 23.93], [-3.93, 5.74, 23.97], [-1.41, 0.01, 25.76], [-2.66, 5.68, 25.88], [-2.75, 1.87, 25.83], [-1.44, 3.75, 25.83], [-5.3, 3.85, 27.85], [-2.64, 3.71, 27.7], [-3.8, 5.62, 27.88], [-3.95, 2.01, 27.75], [-1.26, 3.58, 29.36], [-2.27, 5.57, 29.44], [-7.78, 1.99, 7.37], [-6.73, 0.12, 7.01], [0.0, 0.02, 8.82], [-8.02, 7.54, 8.82], [-9.32, 1.86, 8.91], [-9.26, 5.79, 8.78], [-6.74, 7.52, 10.62], [-8.06, 5.66, 10.71], [-7.99, 1.87, 10.75], [-6.74, 3.78, 10.83], [0.0, 3.78, 12.63], [-8.01, 3.78, 12.63], [-9.29, 5.58, 12.63], [-9.29, 1.98, 12.63], [-6.74, 3.78, 14.43], [-8.01, 1.89, 14.52], [-8.01, 5.67, 14.52], [-6.74, 0.0, 14.6], [0.0, 0.0, 16.4], [-8.01, 0.0, 16.4], [-9.29, 1.8, 16.4], [-9.29, 5.75, 16.4], [-6.74, 0.0, 18.21], [-8.01, 5.67, 18.29], [-8.01, 1.89, 18.29], [-6.74, 3.78, 18.38], [0.0, 3.78, 20.18], [-8.01, 3.78, 20.18], [-9.29, 5.58, 20.18], [-9.29, 1.98, 20.18], [-6.74, 3.78, 21.98], [-8.01, 1.89, 22.07], [-8.01, 5.67, 22.07], [-6.74, 0.0, 22.16], [-10.68, 0.01, 23.97], [-8.0, 0.0, 23.97], [-9.26, 1.81, 23.97], [-9.27, 5.76, 23.98], [-6.71, -0.0, 25.76], [-7.97, 5.65, 25.86], [-7.95, 1.91, 25.84], [-6.66, 3.8, 26.0], [-10.62, 3.68, 27.52], [-7.97, 3.75, 27.77], [-9.3, 5.56, 27.72], [-9.19, 1.95, 27.74], [-6.78, 3.77, 29.62], [-8.33, 5.35, 29.69], [-0.92, 5.63, 48.91], [-0.92, 1.61, 48.91], [-10.33, 3.63, 48.6], [-10.5, 7.4, 48.73], [-9.04, 1.35, 48.6], [-9.04, 5.88, 48.6], [-2.21, 1.72, 46.98], [-2.2, 5.52, 46.98], [-7.74, 1.66, 47.08], [-7.74, 5.58, 47.09], [-0.75, 3.62, 46.89], [-3.35, 7.4, 46.91], [-6.81, 7.4, 47.05], [-8.31, 3.62, 47.45], [-0.57, 7.4, 46.91], [-3.57, 3.62, 47.16], [-8.97, 1.54, 45.48], [-6.2, 2.05, 45.82], [-6.21, 5.19, 45.81], [-8.97, 5.71, 45.48], [-4.92, 7.39, 45.49], [-10.43, 3.61, 45.03], [-10.27, 7.4, 45.21], [-4.84, 3.62, 45.54], [-0.91, 5.77, 44.94], [-3.65, 5.25, 45.02], [-3.65, 2.0, 45.01], [-0.91, 1.47, 44.94], [-7.57, 5.49, 43.52], [-7.56, 1.75, 43.52], [-2.33, 5.53, 43.5], [-2.33, 1.71, 43.49], [-6.31, 7.4, 43.58], [-8.9, 3.62, 43.45], [-1.35, 3.62, 43.46], [-3.23, 7.4, 43.46], [-5.87, 3.62, 43.63], [-9.28, 7.39, 43.5], [-3.63, 5.22, 41.98], [-0.96, 5.8, 41.99], [-0.94, 1.46, 41.98], [-3.65, 2.01, 41.98], [-10.31, 3.62, 41.75], [-4.97, 7.4, 41.75], [-4.97, 3.62, 41.75], [-10.31, 7.4, 41.75], [-6.31, 2.02, 41.52], [-8.97, 1.44, 41.52], [-8.99, 5.79, 41.52], [-6.29, 5.23, 41.52], [-2.29, 1.73, 39.99], [-2.29, 5.51, 39.99], [-7.64, 1.73, 39.99], [-7.64, 5.51, 39.99], [-0.99, 3.62, 39.99], [-3.6, 7.4, 39.99], [-6.68, 7.4, 39.99], [-8.59, 3.61, 39.99], [-0.59, 7.37, 39.99], [-4.0, 3.64, 39.99], [-8.97, 1.44, 38.46], [-6.31, 2.02, 38.47], [-6.29, 5.23, 38.46], [-8.99, 5.78, 38.46], [-4.96, 7.4, 38.23], [-10.31, 3.62, 38.23], [-10.31, 7.4, 38.23], [-4.97, 3.62, 38.23], [-0.97, 5.8, 38.0], [-3.63, 5.22, 38.0], [-3.65, 2.01, 38.0], [-0.94, 1.46, 38.0], [-7.38, 5.34, 36.38], [-7.74, 1.62, 36.58], [-2.34, 5.56, 36.5], [-2.28, 1.75, 36.49], [-6.29, 7.39, 36.43], [-8.89, 3.58, 36.54], [-1.32, 3.64, 36.5], [-3.24, 7.45, 36.51], [-5.83, 3.66, 36.34], [-9.3, 7.51, 36.51], [-3.66, 5.35, 34.96], [-0.89, 5.83, 35.11], [-0.89, 1.49, 34.95], [-3.62, 2.07, 35.02], [-10.4, 3.87, 34.92], [-4.75, 7.6, 34.61], [-4.81, 3.69, 34.44], [-10.23, 7.46, 34.78], [-5.95, 2.0, 33.94], [-8.8, 1.44, 34.52], [-8.95, 5.67, 34.6], [-6.32, 5.08, 34.26], [-2.22, 1.93, 33.09], [-2.14, 5.66, 33.04], [-7.62, 1.62, 32.9], [-7.79, 5.53, 32.95], [-0.66, 3.79, 33.05], [-3.21, 7.55, 33.22], [-6.84, 7.3, 32.9], [-8.33, 3.57, 32.65], [-0.3, 7.04, 33.07], [-3.46, 3.73, 32.89], [-9.01, 1.33, 31.44], [-9.13, 5.85, 31.36], [-10.17, 3.25, 31.39], [-10.52, 7.46, 31.23], [-1.41, 6.24, 30.96], [-0.88, 1.62, 31.42]], "largest_force_eV_per_A": 0.053}, "notes_on_the_results": {"warnings": ["Cu₃VS₄'s bare levels, and so the dipole, are those of its partly filled plane, and may be far from a real surface's. So may the line-up, where the crystals hardly bond.", "In the slab of Lu₂Sn₂O₇, the elements' potentials have shifted from the bulk's by amounts that differ by 0.46 eV, and their mean places its edges.", "Lu₂Sn₂O₇'s bare levels, and so the dipole, are those of its partly filled plane, and may be far from a real surface's. So may the line-up, where the crystals hardly bond.", "Alone, the slab of Cu₃VS₄ has rearranged, moving an atom of Cu by 3.9 Å. Its bare levels are that slab's, and the work is measured against it.", "The method joins the film to the table's slab again only where under 0.5 J/m² of work is left, so this joined cell is the search's own, and may not be the lowest. A lower one would have a higher work, and could have another line-up and dipole.", "The comparison with measurements had each search's own bare slabs and joined cell, so it doesn't test a work that is found this way."]}, "run_times": ["structure search with the learned potential PET-MAD and D3 (206 atoms): 635 s on 16 vCPUs (AMD EPYC).", "r²SCAN+rVV10 potentials and edges of a bulk crystal in our DFT code (8 atoms): 8 s on 16 vCPUs (AMD EPYC).", "HSE06 band edges of a bulk crystal in our DFT code (8 atoms): 13 s on 16 vCPUs (AMD EPYC).", "r²SCAN+rVV10 potentials and edges of a bulk crystal in our DFT code (22 atoms): 13 s on 16 vCPUs (Intel Xeon).", "HSE06 band edges of a bulk crystal in our DFT code (22 atoms): 126 s on 60 vCPUs (AMD EPYC).", "r²SCAN+rVV10 relaxation of a slab in our DFT code, 3 runs (110 to 206 atoms): 612 to 14,422 s each on 16 vCPUs (AMD EPYC, Intel Xeon).", "r²SCAN+rVV10 single point of a slab in our DFT code, 2 runs (110 to 206 atoms): 122 to 4,491 s each on 16 vCPUs (AMD EPYC, Intel Xeon).", "r²SCAN+rVV10 relaxation of a slab in our DFT code (96 atoms): 68 s on 16 vCPUs (AMD EPYC).", "r²SCAN+rVV10 single point of a slab in our DFT code (96 atoms): 58 s on 16 vCPUs (AMD EPYC).", "r²SCAN+rVV10 single point of the table's slab in our DFT code (96 atoms): 144 s on 16 vCPUs (Intel Xeon).", "HSE06 band edges of Cu₃VS₄, at listed points and over the zone, in our DFT code (8 atoms): 15 s on 16 vCPUs (Intel Xeon).", "HSE06 band edges of Lu₂Sn₂O₇, at listed points and over the zone, in our DFT code (22 atoms): 23 s on 16 vCPUs (AMD EPYC)."]}